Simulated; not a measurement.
{"formula": "Mg2Ni3Ir", "space_group": "P6_3/mmc", "property": "plasma frequency and Fermi velocity", "method": {"name": "r²SCAN", "program": "The DFT code and BoltzTraP2 26.3.1", "known_error": "In our tests on 28 metals, its plasma frequencies missed the measured ones by 13% in the median and were mostly too high, most of all in the magnets Fe and FeSn, at 1.7 and 2.6 times the measured."}, "notes": ["BoltzTraP2 interpolated the bands from 280 irreducible k-points. The sums over the Fermi surface are at 300 K, without spin–orbit coupling. The plasma frequency is Drude's, unscreened. All electrons are taken to have one mean free path λ, which isn't calculated. Correlations that make electrons heavier are left out.", "These are the figures of the magnetic order that is given, and can change much with that order."], "caution": "The crystal's structure or ground state is in some doubt; see the notes after the results.", "structure": {"cell": {"a": 4.794, "c": 8.163}, "sites": [["Mg", "4f", "1/3", "2/3", 0.0634], ["Ni", "6h", 0.8292, 0.6584, 0.25], ["Ir", "2a", 0, 0, 0]], "relaxed_in": "r²SCAN", "starting_structure": "a guess, made by putting other elements into another crystal's structure, and relaxing or resizing it with learned potentials"}, "values": {"plasma_frequency_eV": 3.31, "rms_fermi_velocity_1e5_m_per_s": 3.51, "resistivity_times_mean_free_path_1e-16_ohm_m2": 18.0, "lowest_plasma_frequency_eV": 2.21, "highest_plasma_frequency_eV": 3.74, "resistivity_times_mean_free_path_along_best_axis_1e-16_ohm_m2": 14.2, "resistivity_times_mean_free_path_along_worst_axis_1e-16_ohm_m2": 38.0, "spin_polarisation_of_current_percent": 3}, "ground_state": {"method": "r²SCAN", "program": "dft", "energy_above_hull_meV_per_atom": 0, "magnetic_order": "ferromagnetic"}, "notes_on_the_results": {"notes": ["The plasma frequency is 3.74 eV in the ab plane and 2.21 along c, with a root mean square of 3.31.", "The resistivity times λ is 14.2 × 10⁻¹⁶ Ω m² in the ab plane and 38.0 along c, with a harmonic mean of 18.0.", "The mean plasma frequency is 2.38 eV for the majority spin and 2.31 eV for the minority spin, which add in squares. In these sums the two spins have 0.15 and 0.31 states per eV and atom, with root-mean-square velocities of 4.49 and 2.96 × 10⁵ m/s. With one relaxation time, the current's spin polarisation is 3%, in favour of the majority spin.", "The remaining notes are on the crystal's structure and ground state.", "Learned potentials relaxed some other structures of this formula and put them higher, and DFT didn't calculate them, so one may still be lower.", "DFT often gives a metal weak moments that the real one lacks, so this one's may not be real."]}, "run_times": {"this_property": ["r²SCAN single point with band energies, 5 runs (12 atoms, 726 k-points, spin-polarised): from 16 s (bands at 56 k-points) to 40 s (bands at 320 k-points) on 16 vCPUs (AMD EPYC), summing to 2.4 min.", "BoltzTraP2, band interpolation and Boltzmann transport, 3 runs (12 atoms, 18 bands): from 8 s (56 irreducible k-points) to 10 s (280 irreducible k-points) on 4 vCPUs (Intel Xeon), summing to 26 s.", "Together these used 39 vCPU-minutes."]}}